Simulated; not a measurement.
{"material": "amorphous Si₆₄Y₃₀Ti₆ oxynitride with 40% N", "family": "silicate, aluminate and oxynitride glasses", "design": {"Al": 0, "Mg": 0, "Sr": 0, "La": 0, "Y": 30, "Sc": 0, "Ta": 0, "Ti": 6, "nitrogen": 40}, "nominal_atomic_percent": {"Si": 25.18, "Y": 11.8, "Ti": 2.36, "O": 36.39, "N": 24.26}, "method": "One small cell of this glass, which a learned potential quenched from the melt. r²SCAN in the DFT code relaxed the atoms without spin, in a cell whose volume the potential had set, and HSE06 was run on the result. A gap lies between a cell's highest filled and lowest empty levels at Γ, so tail and defect states count. The formation energy is from the elements' crystals and O₂ and N₂ molecules, with no correction. The quench is many orders of magnitude faster than any real melt's, and the glass has no hydrogen or pores, so a deposited film may be denser or lighter. This composition may crystallise, unmix or lose nitrogen when it is really melted.", "check_against_measurements": "None of these values has been checked against measurements.", "atoms_in_the_cell": {"N": 20, "O": 29, "Si": 20, "Ti": 2, "Y": 10}, "shows_crystalline_order": false, "formation_energy_ev_per_atom": -2.416, "r2scan_gap_ev": 2.241, "hse06_gap_ev": 3.367, "relaxation": {"converged": true, "steps": 12, "energy_change_ev": -0.234, "largest_force_left_ev_per_angstrom": 0.04}, "structure_from_the_learned_potential": {"cubic_cell_side_angstrom": 10.123, "positions_angstrom": {"N": [[2.071, 1.718, 10.036], [10.02, 2.457, 1.575], [0.337, 5.447, 4.16], [7.081, 7.175, 7.269], [3.911, 5.404, 7.171], [5.231, 7.56, 4.696], [9.318, 6.221, 8.52], [9.596, 7.362, 6.03], [6.914, 2.898, 0.849], [0.371, 8.346, 3.967], [6.594, 2.729, 7.987], [0.104, 9.789, 0.495], [4.299, 8.263, 7.425], [7.914, 7.255, 3.514], [2.674, 9.05, 9.825], [4.663, 3.59, 5.52], [4.546, 3.138, 10.053], [2.442, 7.092, 5.508], [1.034, 6.658, 0.49], [8.613, 0.309, 2.667]], "O": [[8.313, 5.012, 6.041], [3.246, 7.24, 2.832], [9.661, 2.964, 4.989], [8.084, 4.081, 3.453], [7.964, 8.119, 0.346], [4.065, 0.774, 8.522], [5.035, 1.037, 1.555], [1.317, 0.488, 2.692], [4.888, 3.521, 2.698], [7.803, 9.239, 5.292], [6.334, 5.005, 9.127], [5.814, 6.267, 2.054], [3.775, 6.647, 0.031], [5.294, 9.031, 9.914], [6.245, 0.106, 6.995], [0.955, 0.724, 5.209], [3.358, 1.847, 3.866], [2.925, 2.92, 7.79], [8.61, 1.353, 6.847], [0.663, 4.046, 9.564], [2.146, 3.829, 1.714], [0.806, 0.152, 8.134], [7.744, 0.38, 9.071], [8.997, 5.255, 0.952], [6.087, 1.714, 4.147], [1.91, 3.666, 5.768], [1.992, 7.08, 8.159], [2.982, 9.303, 4.146], [5.809, 8.786, 2.403]], "Si": [[1.41, 0.136, 9.649], [3.214, 6.915, 7.079], [3.48, 2.164, 9.111], [3.549, 7.716, 4.363], [6.24, 7.407, 3.204], [1.216, 3.045, 0.634], [9.977, 0.702, 1.824], [10.104, 5.559, 9.811], [4.746, 2.584, 4.191], [5.287, 2.601, 1.405], [1.372, 9.752, 4.123], [6.206, 3.426, 9.429], [0.803, 6.861, 4.976], [2.321, 7.299, 9.746], [7.231, 1.196, 7.741], [3.333, 3.96, 6.504], [4.142, 9.294, 8.788], [9.159, 4.506, 4.65], [8.622, 6.386, 7.038], [8.784, 8.131, 4.66]], "Ti": [[6.057, 8.455, 6.366], [8.459, 3.663, 1.713]], "Y": [[6.079, 4.767, 6.824], [9.52, 7.599, 1.848], [3.722, 5.395, 1.797], [0.623, 2.034, 6.889], [3.773, 9.467, 1.91], [1.513, 2.894, 3.748], [6.167, 6.972, 9.972], [8.039, 1.225, 4.633], [7.034, 10.121, 1.046], [9.147, 8.799, 8.666]]}}, "structure_relaxed_by_dft": {"cubic_cell_side_angstrom": 10.123, "positions_angstrom": {"N": [[2.146, 1.724, 10.067], [10.06, 2.448, 1.567], [0.322, 5.436, 4.145], [7.062, 7.115, 7.21], [3.839, 5.345, 7.192], [5.195, 7.553, 4.716], [9.297, 6.147, 8.509], [9.573, 7.305, 6.043], [6.948, 3.02, 0.753], [0.324, 8.335, 4.021], [6.55, 2.698, 7.897], [0.178, 9.772, 0.52], [4.27, 8.22, 7.441], [7.865, 7.306, 3.514], [2.767, 9.05, 9.894], [4.518, 3.597, 5.386], [4.583, 3.189, 9.973], [2.41, 7.022, 5.534], [1.018, 6.696, 0.477], [8.606, 0.318, 2.648]], "O": [[8.29, 4.97, 6.006], [3.17, 7.315, 2.872], [9.608, 2.936, 4.924], [8.074, 4.121, 3.395], [8.008, 8.092, 0.389], [4.143, 0.752, 8.581], [5.123, 1.116, 1.441], [1.317, 0.454, 2.745], [4.913, 3.551, 2.637], [7.793, 9.222, 5.349], [6.339, 5.032, 8.97], [5.77, 6.361, 2.058], [3.766, 6.584, 0.024], [5.456, 8.97, 9.788], [6.255, 0.066, 7.033], [0.908, 0.756, 5.221], [3.433, 1.729, 3.635], [2.945, 2.82, 7.733], [8.615, 1.332, 6.866], [0.753, 4.055, 9.572], [2.164, 3.836, 1.77], [0.869, 0.147, 8.176], [7.794, 0.411, 9.107], [9.055, 5.221, 0.94], [6.102, 1.743, 4.123], [1.815, 3.626, 5.796], [1.968, 7.11, 8.196], [2.916, 9.306, 4.317], [5.728, 8.902, 2.491]], "Si": [[1.497, 0.125, 9.684], [3.179, 6.879, 7.116], [3.533, 2.155, 9.09], [3.505, 7.707, 4.415], [6.192, 7.489, 3.225], [1.277, 3.054, 0.654], [9.98, 0.693, 1.822], [0.026, 5.557, 9.784], [4.75, 2.583, 4.092], [5.339, 2.691, 1.315], [1.311, 9.728, 4.193], [6.223, 3.469, 9.315], [0.778, 6.831, 4.999], [2.346, 7.323, 9.775], [7.24, 1.166, 7.758], [3.266, 3.924, 6.479], [4.204, 9.268, 8.815], [9.144, 4.492, 4.626], [8.598, 6.329, 7.037], [8.743, 8.102, 4.71]], "Ti": [[6.034, 8.441, 6.409], [8.476, 3.67, 1.694]], "Y": [[6.009, 4.8, 6.697], [9.528, 7.558, 1.904], [3.7, 5.487, 1.858], [0.588, 2.022, 6.929], [3.725, 9.841, 2.205], [1.503, 2.856, 3.76], [6.184, 6.929, 9.962], [8.035, 1.179, 4.646], [7.03, 10.076, 1.045], [9.193, 8.82, 8.728]]}}, "run_times": ["a learned potential's quench at 7 K/ps in LAMMPS, 4 melts to a run, 4 runs (399 atoms): 4,717 to 5,906 s each on 4 vCPUs (AMD EPYC).", "a learned potential's quench of 6 small cells in LAMMPS (79 atoms): 217 s on 4 vCPUs (AMD EPYC).", "r²SCAN relaxation, 6 runs (79 to 81 atoms): 36 to 127 s each on 16 vCPUs (Intel Xeon).", "r²SCAN single point, 6 runs (79 to 81 atoms): 10 to 16 s each on 16 vCPUs (Intel Xeon).", "HSE06 single point, 6 runs (79 to 81 atoms): 19 to 43 s each on 16 vCPUs (Intel Xeon)."]}